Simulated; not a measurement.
{"formula": "Cu10Ge3", "space_group": "P6_3", "property": "Bader charges", "method": {"name": "r²SCAN, with Bader's analysis of the density", "program": "our DFT code", "known_error": "In our tests on over 100 crystals, our DFT code's and VASP's mean charges of an element differed by 0.01 e in the median, and by about 0.3 e at most, in perchlorates, where our DFT code's match a calculation with all the electrons."}, "notes": ["Sites are numbered by element in the order of the structure's list, and are given only where an element's atoms differ by 0.05 e or more.", "A Bader charge is not an oxidation state: in a salt it's usually smaller, and in an alloy it also counts how the atoms share the space.", "Our own script averages the atoms' charges, and gives any maximum of the density on a bond between two like atoms of a non-metal or metalloid to those atoms.", "Electrons between the atoms, as in an electride, count as an atom's unless the density has a maximum there."], "caution": "The crystal's structure or ground state is in some doubt; see the notes after the results.", "values": {"mean_charges_e": {"Cu": 0.04, "Ge": -0.13}, "charges_of_unlike_sites_e": {"Cu1": 0.02, "Cu2": -0.01, "Cu3": -0.05, "Cu4": 0.01, "Cu5": 0.1, "Cu6": 0.04}, "mean_basin_volumes_Å3": {"Cu": 11.8, "Ge": 15.0}}, "structure": {"cell": {"a": 7.073, "c": 7.514}, "sites": [["Cu", "2a", 0, 0, 0], ["Cu", "2b", "1/3", "2/3", 0.0868], ["Cu", "2b", "1/3", "2/3", 0.4114], ["Cu", "2b", "1/3", "2/3", 0.7536], ["Cu", "6c", 0.0258, 0.7085, 0.2475], ["Cu", "6c", 0.0291, 0.6722, 0.5849], ["Ge", "6c", 0.0219, 0.6757, 0.9163]], "relaxed_in": "r²SCAN", "starting_structure": "a guess, made by putting other elements into another crystal's structure, and relaxing or resizing it with learned potentials"}, "ground_state": {"method": "r²SCAN", "program": "our DFT code", "energy_above_hull_meV_per_atom": 36, "magnetic_order": "none"}, "notes_on_the_results": {"notes": ["The remaining notes are on the crystal's structure and ground state.", "Learned potentials relaxed some other structures of this formula and put them higher, and DFT didn't calculate them, so one may still be lower."]}, "run_times": {"this_property": ["Our DFT code, r²SCAN single point with Bader charges (26 atoms, 7×7×7 k-mesh): 59 s on 16 vCPUs (AMD EPYC)."]}}